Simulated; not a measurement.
{"formula": "Ag2InSe3", "space_group": "Cc", "property": "Bader charges", "method": {"name": "r²SCAN+rVV10, with Bader's analysis of the density", "program": "our DFT code", "known_error": "In our tests on over 100 crystals, our DFT code's and VASP's mean charges of an element differed by 0.01 e in the median, and by about 0.3 e at most, in perchlorates, where our DFT code's match a calculation with all the electrons."}, "notes": ["Sites are numbered by element in the order of the structure's list, and are given only where an element's atoms differ by 0.05 e or more.", "A Bader charge is not an oxidation state: in a salt it's usually smaller, and in an alloy it also counts how the atoms share the space.", "Our own script averages the atoms' charges, and gives any maximum of the density on a bond between two like atoms of a non-metal or metalloid to those atoms.", "Electrons between the atoms, as in an electride, count as an atom's unless the density has a maximum there."], "values": {"mean_charges_e": {"Ag": 0.35, "In": 1.12, "Se": -0.61}, "charges_of_unlike_sites_e": {"Se1": -0.56, "Se2": -0.56, "Se3": -0.69}, "mean_basin_volumes_Å3": {"Ag": 22.9, "In": 21.2, "Se": 31.2}}, "structure": {"cell": {"a": 7.326, "b": 12.797, "c": 7.252, "beta": 108.99}, "sites": [["Ag", "4a", 0, 0.0824, 0], ["Ag", "4a", 0.0129, 0.253, 0.5017], ["In", "4a", 0.0202, 0.4141, 0.0127], ["Se", "4a", 0.3919, 0.414, 0.1263], ["Se", "4a", 0.3856, 0.2512, 0.6268], ["Se", "4a", 0.3829, 0.0812, 0.1308]], "relaxed_in": "r²SCAN+rVV10", "starting_structure": "a guess, made by putting other elements into a known structure and scaling its cell"}, "ground_state": {"method": "r²SCAN+rVV10", "program": "our DFT code", "energy_above_hull_meV_per_atom": 72, "magnetic_order": "none"}, "run_times": {"this_property": ["Our DFT code, r²SCAN+rVV10 single point with Bader charges (12 atoms, 288 k-points): 38 s on 16 vCPUs (AMD EPYC)."]}}